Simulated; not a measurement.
{"formula": "RuTa3S6", "space_group": "P6_322", "property": "plasma frequency and Fermi velocity", "method": {"name": "r²SCAN", "program": "The DFT code and BoltzTraP2 26.3.1", "known_error": "In our tests on 28 metals, its plasma frequencies missed the measured ones by 13% in the median and were mostly too high, most of all in the magnets Fe and FeSn, at 1.7 and 2.6 times the measured."}, "notes": ["BoltzTraP2 interpolated the bands from 918 irreducible k-points. The sums over the Fermi surface are at 300 K, without spin–orbit coupling. The plasma frequency is Drude's, unscreened. All electrons are taken to have one mean free path λ, which isn't calculated. Correlations that make electrons heavier are left out."], "structure": {"cell": {"a": 5.753, "c": 11.958}, "sites": [["Ru", "2c", "1/3", "2/3", 0.25], ["Ta", "2a", 0, 0, 0], ["Ta", "4f", "1/3", "2/3", 0.5028], ["S", "12i", -0.0002, 0.3324, 0.6309]], "relaxed_in": "r²SCAN", "starting_structure": "a guess, made by putting other elements into another crystal's structure, and relaxing or resizing it with learned potentials"}, "values": {"plasma_frequency_eV": 1.89, "rms_fermi_velocity_1e5_m_per_s": 2.53, "resistivity_times_mean_free_path_1e-16_ohm_m2": 37.3, "lowest_plasma_frequency_eV": 1.44, "highest_plasma_frequency_eV": 2.57, "resistivity_times_mean_free_path_along_best_axis_1e-16_ohm_m2": 23.1, "resistivity_times_mean_free_path_along_worst_axis_1e-16_ohm_m2": 53.8}, "ground_state": {"method": "r²SCAN", "program": "dft", "energy_above_hull_meV_per_atom": 9, "magnetic_order": "none"}, "notes_on_the_results": {"notes": ["The plasma frequency is 1.44 eV in the ab plane and 2.57 along c, with a root mean square of 1.89. On their own k-mesh, these sums have 0.37 states per eV and atom at the Fermi level.", "The resistivity times λ is 53.8 × 10⁻¹⁶ Ω m² in the ab plane and 23.1 along c, with a harmonic mean of 37.3."]}, "run_times": {"this_property": ["r²SCAN single point with band energies, 9 runs (20 atoms, 196 k-points): from 11 s (bands at 30 k-points) to 86 s (bands at 918 k-points) on 16 vCPUs (AMD EPYC), summing to 7.4 min.", "BoltzTraP2, band interpolation and Boltzmann transport, 5 runs (20 atoms, 7 bands): from 2 s (30 irreducible k-points) to 8 s (918 irreducible k-points) on 4 vCPUs (Intel Xeon), summing to 17 s.", "Together these used 2.0 vCPU-hours."]}}